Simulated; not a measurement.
{"formula": "Ra2TeF2", "space_group": "I4/mmm", "property": "Bader charges", "method": {"name": "r²SCAN+rVV10, with Bader's analysis of the density", "program": "our DFT code", "known_error": "In our tests on over 100 crystals, our DFT code's and VASP's mean charges of an element differed by 0.01 e in the median, and by about 0.3 e at most, in perchlorates, where our DFT code's match a calculation with all the electrons."}, "notes": ["A Bader charge is not an oxidation state: in a salt it's usually smaller, and in an alloy it also counts how the atoms share the space.", "Our own script averages the atoms' charges, and gives any maximum of the density on a bond between two like atoms of a non-metal or metalloid to those atoms.", "The values leave out spin–orbit coupling.", "The remaining notes are on the crystal's structure and ground state.", "Nearly all the compounds of Ra from which the hull is built are copies of like elements' compounds, so a missing competing phase is likelier than usual.", "The gap in r²SCAN+rVV10 is typically 20 to 30% too narrow, by our tests.", "With spin–orbit coupling a gap in r²SCAN+rVV10 is usually too narrow, so it needn't be nearer the real one than the gap without."], "structure": {"cell": {"a": 4.48, "c": 14.264}, "sites": [["Ra", "4e", 0, 0, 0.3581], ["Te", "2a", 0, 0, 0], ["F", "4d", 0, 0.5, 0.25]], "relaxed_in": "r²SCAN+rVV10", "starting_structure": "a guess, made by putting other elements into another crystal's structure, with its cell estimated from like compounds, by learned potentials and a fit to DFT's volumes"}, "values": {"mean_charges_e": {"Ra": 1.59, "Te": -1.43, "F": -0.88}, "mean_basin_volumes_Å3": {"Ra": 29.7, "Te": 51.9, "F": 15.9}}, "ground_state": {"method": "r²SCAN+rVV10", "program": "our DFT code", "energy_above_hull_meV_per_atom": 0, "magnetic_order": "none"}, "run_times": {"this_property": ["Our DFT code, r²SCAN+rVV10 single point with Bader charges (5 atoms, 288 k-points): 35 s on 4 vCPUs (Intel Xeon)."]}}